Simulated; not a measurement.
{"material": "P-3m1 Sm₂O₂Se(01-11) on Pna2₁ MgSiN₂(100)", "family": "junctions of semiconductors and insulators", "design": {"substrate": "MgSiN2", "film": "Sm2O2Se", "fit": 1}, "method": "One abrupt interface between two stoichiometric slabs in vacuum, at 0 K, with the film strained to the substrate. Indices are on the axes of each space group's standard setting. Each crystal was relaxed beforehand in r²SCAN+rVV10 in VASP. The learned potential PET-MAD ranked its faces and endings, and with D3 chose the arrangement, and but for magnetic metals and some other magnets set the film's thinning and inner displacements and each slab's far face, which DFT holds as they are. r²SCAN+rVV10 in our DFT code (PAW, 480 eV, dipole correction) relaxed up to 6 Å on each side of the interface, and the same atoms of each slab alone, for up to three pairs of endings. The values are those of the pair with the highest work of separation less the cost of its two cuts, which is the potential's less what the bare slabs gain in DFT. Band edges are those of the unstrained bulk crystals in HSE06, plus any spin–orbit shift from r²SCAN in VASP, lined up by the atoms' potentials in each slab's middle, and followed to the interface along any field there.", "check_against_measurements": {"summary": "The valence offsets were compared with published measurements on 103 pairs, whatever face was measured, and the conduction offsets on 40, many of them derived from measured gaps. They were 0.91 and 0.93 eV off (root mean square). Half of the valence offsets were within 0.38 eV, but 19 missed by over 1 eV, and the worst by 3.9 eV. Sorted afterwards, those with a face that is said to be made neutral by a partly filled plane, or with a warning of a field, did no better than predicting no change, and those with a gap of over 6 eV were about 1.2 eV off. The work and the dipole are unchecked. About a fifth of the library was added after this comparison: most of its magnets, ordered alloys and semimetals, every crystal of over 24 atoms, and those with Pr, Nd or a noble gas.", "properties": {"valence offset": {"bar": "missed, with a mean error in a change of 0.92 eV, against a bar of 0.35 and 1.76 for predicting no change", "least_change_taken_as_resolved": "0.95 eV"}, "conduction offset": {"bar": "missed, with a mean error in a change of 0.70 eV, against a bar of 0.35 and 1.42 for predicting no change", "least_change_taken_as_resolved": "0.95 eV"}}}, "known_limit": "Where our DFT code holds a lanthanide's 4f shell in the core, it uses pslibrary's PAW files with an added f projector. That projector was set by agreement with VASP, so a repeat in VASP isn't wholly independent.", "warnings": ["The 4f electrons of Sm are held in the core, as for a trivalent atom, by pslibrary's PAW files with an added f projector that was set by agreement with VASP.", "Nothing tests how far the two crystals would react in time, or whether this interface could be grown. Other faces, endings or oxygen contents can give very different values."], "caution": "Some of these results are doubtful; see the notes after them.", "substrate": {"formula": "MgSiN2", "space_group": "Pna2_1", "lattice_lengths_A": [5.261, 6.445, 4.974], "face": "(100)", "cells_in_the_ending": 1, "outer_planes_before_relaxing": "MgSiN, N at 0.3 Å, MgSiN at 0.9 Å, N at 1.1 Å", "on_the_relaxed_bare_face": "each element's outermost atom lies at a depth of 0.0 Å for N, 0.0 Å for Mg and 0.6 Å for Si", "hse06_gap_eV": 5.59, "r2scan_rvv10_gap_without_spin_orbit_coupling_eV": 4.77, "spin_orbit_coupling_included": false, "bare_ionisation_energy_eV": 6.36, "bare_electron_affinity_eV": 0.78}, "film": {"formula": "Sm2O2Se", "space_group": "P-3m1", "lattice_lengths_A": [3.927, 3.927, 6.93], "face": "(01-11)", "cells_in_the_ending": 1, "outer_planes_before_relaxing": "O, Sm₂Se at 0.9 Å, O at 1.8 Å", "on_the_relaxed_bare_face": "each element's outermost atom lies at a depth of 0.0 Å for O, 0.4 Å for Se and 0.5 Å for Sm", "note": "The lattice lengths are the unstrained crystal's, and the bare levels the strained film's.", "hse06_gap_eV": 2.97, "r2scan_rvv10_gap_without_spin_orbit_coupling_eV": 2.46, "spin_orbit_coupling_included": true, "bare_ionisation_energy_eV": 5.12, "bare_electron_affinity_eV": 2.15}, "fit": "2 cells of Sm₂O₂Se(01-11) on 2 of MgSiN₂(100), with [2-1-10] along [01-1], in 64.1 Å² and 172 atoms; the film is strained by +3.7% and +2.0% in the plane and −1.5% along its normal", "values": {"valence_offset_eV": 1.18, "conduction_offset_eV": -1.44, "work_of_separation_J_per_m2": 1.34, "shortest_distance_across_A": 1.7, "interface_dipole_eV": -0.07, "alignment": "straddling (type I), with the lower conduction edge in Sm₂O₂Se and the higher valence edge in Sm₂O₂Se"}, "standard_errors": {}, "definitions": {"valence_offset_eV": "The film's valence edge less the substrate's.", "conduction_offset_eV": "The film's conduction edge less the substrate's.", "work_of_separation_J_per_m2": "The energy to part the interface into two relaxed slabs, with the film still strained.", "shortest_distance_across_A": "The shortest distance between an atom of the substrate and one of the film.", "interface_dipole_eV": "How far joining raises the film's levels against the substrate's, from where a common vacuum level puts them."}, "search": ["the learned potential PET-MAD, with D3's dispersion, relaxed 32 placings, and has a work of separation of 1.38 J/m² for this one", "MgSiN₂ ends, before relaxing and in one cell of its face, in MgSiN, N at 0.3 Å, MgSiN at 0.9 Å, N at 1.1 Å", "Sm₂O₂Se ends, before relaxing and in one cell of its face, in O, Sm₂Se at 0.9 Å, O at 1.8 Å", "the potential has no spin, and was given Y in place of Sm"], "other_endings": [], "bonding": "shortest distance across 1.70 Å (O–Si, the film's atom first); contacts within 1.17 times their covalent radii and 0.7 Å of both atoms' shortest: O–Si 1.6 per nm² at 1.70 Å, Sm–N 3.1 per nm² at 2.51–2.59 Å, Se–Mg 1.6 per nm² at 2.57 Å", "structure": {"cell_A": [[4.974, 6.445, 0.0], [-4.974, 6.445, 0.0], [0.0, 0.0, 48.0]], "symbols": "N Mg Si N N Si Mg N N Mg Si N N Si Mg N N Mg Si N N Si Mg N N Mg Si N N Si Mg N N Mg Si N N Si Mg N N Mg Si N N Si Mg N N Mg Si N N Si Mg N N Mg Si N N Si Mg N N Mg Si N N Si Mg N N Mg Si N N Si Mg N N Mg Si N N Si Mg N N Mg Si N N Si Mg N N Mg Si N N Si Mg N N Mg Si N N Si Mg N O Sm Se Sm O O Sm Se Sm O O Sm Se Sm O O Sm Se Sm O O Sm Se Sm O O Sm Se Sm O O Sm Se Sm O O Sm Se Sm O O Sm Se Sm O O Sm Se Sm O O Sm Se Sm O O Sm Se Sm O", "substrate_atoms": 112, "positions_from_the_learned_potential_A": [[0.39, 5.49, 6.84], [2.4, 5.61, 6.89], [-2.66, 8.91, 7.4], [0.69, 2.6, 7.19], [-1.78, 10.3, 7.63], [-0.02, 10.56, 7.69], [-0.0, 7.2, 7.74], [-2.09, 7.42, 7.94], [0.36, 4.2, 9.46], [2.49, 4.06, 9.64], [-2.57, 7.23, 9.67], [-4.28, 7.06, 9.75], [3.19, 5.84, 10.28], [-0.05, 12.07, 10.38], [-0.0, 8.87, 10.44], [-2.11, 8.66, 10.57], [0.38, 5.44, 12.07], [2.48, 5.65, 12.2], [-2.55, 8.86, 12.27], [0.69, 2.61, 12.38], [-1.79, 10.28, 12.9], [-0.06, 10.48, 13.01], [-0.0, 7.24, 13.08], [-2.1, 7.45, 13.21], [0.38, 4.22, 14.7], [2.48, 4.01, 14.83], [-2.55, 7.25, 14.9], [-4.28, 7.06, 15.01], [3.18, 5.83, 15.53], [-0.06, 12.08, 15.64], [-0.0, 8.88, 15.71], [-2.1, 8.67, 15.84], [0.38, 5.44, 17.33], [2.48, 5.65, 17.46], [-2.55, 8.86, 17.53], [0.69, 2.61, 17.64], [-1.79, 10.28, 18.16], [-0.06, 10.48, 18.27], [-0.0, 7.24, 18.34], [-2.1, 7.45, 18.48], [0.39, 4.21, 19.94], [2.49, 3.99, 20.11], [-2.56, 7.24, 20.17], [-4.29, 7.09, 20.25], [3.2, 5.84, 20.75], [-0.06, 12.12, 20.85], [-0.05, 8.82, 20.96], [-2.17, 8.63, 21.17], [0.41, 5.4, 22.43], [2.44, 5.63, 22.64], [-2.47, 8.74, 22.97], [0.74, 2.58, 23.18], [-1.75, 10.31, 23.22], [-0.14, 10.49, 23.11], [0.2, 7.14, 23.58], [-1.85, 7.37, 23.82], [0.39, 11.93, 6.84], [-2.57, 5.61, 6.89], [2.31, 8.91, 7.4], [0.69, 9.04, 7.19], [-1.78, 3.86, 7.63], [-0.02, 4.11, 7.69], [-0.0, 0.76, 7.74], [2.89, 7.42, 7.94], [0.36, 10.65, 9.46], [-2.49, 4.06, 9.64], [2.41, 7.23, 9.67], [0.7, 7.06, 9.75], [-1.78, 5.84, 10.28], [-0.05, 5.63, 10.38], [-0.0, 2.42, 10.44], [2.87, 8.66, 10.57], [0.38, 11.89, 12.07], [-2.49, 5.65, 12.2], [2.42, 8.86, 12.27], [0.69, 9.05, 12.38], [-1.79, 3.84, 12.9], [-0.06, 4.03, 13.01], [-0.0, 0.79, 13.08], [2.87, 7.45, 13.21], [0.38, 10.67, 14.7], [-2.49, 4.01, 14.83], [2.42, 7.25, 14.9], [0.69, 7.06, 15.01], [-1.79, 5.83, 15.53], [-0.06, 5.64, 15.64], [-0.0, 2.43, 15.71], [2.87, 8.67, 15.84], [0.38, 11.89, 17.33], [-2.49, 5.65, 17.46], [2.42, 8.86, 17.53], [0.69, 9.05, 17.64], [-1.79, 3.84, 18.16], [-0.06, 4.03, 18.27], [-0.0, 0.79, 18.34], [2.87, 7.45, 18.48], [0.38, 10.66, 19.98], [-2.48, 3.98, 20.1], [2.44, 7.28, 20.17], [0.7, 7.08, 20.26], [-1.8, 5.81, 20.78], [-0.08, 5.63, 20.82], [0.08, 2.45, 21.08], [2.9, 8.67, 21.17], [0.45, 11.97, 22.56], [-2.39, 5.64, 22.82], [2.49, 8.81, 22.91], [0.75, 9.1, 23.01], [-1.71, 3.77, 23.6], [-0.02, 4.14, 23.51], [-0.17, 0.75, 23.7], [2.65, 7.31, 23.77], [-2.2, 4.63, 41.16], [0.8, 10.03, 40.72], [0.04, 0.31, 40.84], [-0.57, 3.38, 40.36], [2.42, 8.78, 39.69], [0.33, 10.41, 38.58], [-4.2, 6.17, 37.98], [0.15, 2.79, 37.74], [1.96, 9.16, 37.55], [-2.54, 4.93, 36.93], [-4.58, 6.45, 35.75], [0.8, 2.14, 35.07], [2.67, 8.57, 34.88], [-2.93, 5.32, 34.69], [-0.03, 10.69, 34.0], [0.43, 2.55, 32.74], [3.33, 7.91, 32.06], [-2.27, 4.67, 31.87], [-0.4, 11.09, 31.68], [0.01, 0.35, 30.99], [2.89, 8.32, 29.87], [-1.58, 4.19, 29.18], [0.35, 10.35, 28.92], [-0.52, 0.73, 28.8], [0.1, 2.88, 28.34], [-1.82, 4.61, 26.92], [1.25, 9.72, 26.38], [-2.22, 9.76, 26.23], [-0.29, 3.14, 26.2], [2.91, 8.39, 26.66], [0.29, 7.85, 41.16], [-1.68, 6.81, 40.72], [2.53, 3.53, 40.84], [1.91, 6.6, 40.36], [-0.07, 5.56, 39.69], [-2.16, 7.19, 38.58], [-1.71, 9.4, 37.98], [2.64, 6.02, 37.74], [-0.53, 5.94, 37.55], [-0.05, 8.15, 36.93], [-2.1, 9.67, 35.75], [3.29, 5.37, 35.07], [0.18, 5.34, 34.88], [-0.44, 8.54, 34.69], [-2.51, 7.47, 34.0], [2.92, 5.77, 32.74], [0.84, 4.69, 32.06], [0.22, 7.89, 31.87], [-2.89, 7.87, 31.68], [2.5, 3.57, 30.99], [0.42, 5.16, 29.86], [0.89, 7.3, 29.13], [-2.24, 7.21, 28.96], [2.08, 3.88, 28.86], [2.54, 6.03, 28.26], [0.41, 7.47, 26.6], [-1.7, 6.83, 26.14], [-4.63, 6.28, 26.02], [2.3, 6.34, 25.99], [0.34, 4.99, 24.93]], "relaxed_positions_A": [[0.39, 5.49, 6.84], [2.4, 5.61, 6.89], [-2.66, 8.91, 7.4], [0.69, 2.6, 7.19], [-1.78, 10.3, 7.63], [-0.02, 10.56, 7.69], [-0.0, 7.2, 7.74], [-2.09, 7.42, 7.94], [0.36, 4.2, 9.46], [2.49, 4.06, 9.64], [-2.57, 7.23, 9.67], [-4.28, 7.06, 9.75], [3.19, 5.84, 10.28], [-0.05, 12.07, 10.38], [-0.0, 8.87, 10.44], [-2.11, 8.66, 10.57], [0.38, 5.44, 12.07], [2.48, 5.65, 12.2], [-2.55, 8.86, 12.27], [0.69, 2.61, 12.38], [-1.79, 10.28, 12.9], [-0.06, 10.48, 13.01], [-0.0, 7.24, 13.08], [-2.1, 7.45, 13.21], [0.38, 4.22, 14.7], [2.48, 4.01, 14.83], [-2.55, 7.25, 14.9], [-4.28, 7.06, 15.01], [3.18, 5.83, 15.53], [-0.06, 12.08, 15.64], [-0.0, 8.88, 15.71], [-2.1, 8.67, 15.84], [0.38, 5.44, 17.33], [2.48, 5.65, 17.46], [-2.55, 8.86, 17.53], [0.69, 2.61, 17.64], [-1.79, 10.28, 18.16], [-0.06, 10.48, 18.27], [-0.0, 7.24, 18.34], [-2.1, 7.45, 18.48], [0.39, 4.21, 19.94], [2.49, 4.0, 20.11], [-2.56, 7.25, 20.18], [-4.29, 7.08, 20.26], [3.2, 5.84, 20.75], [-0.06, 12.11, 20.85], [-0.06, 8.84, 20.98], [-2.18, 8.65, 21.17], [0.42, 5.39, 22.46], [2.45, 5.63, 22.64], [-2.47, 8.74, 22.98], [0.74, 2.57, 23.21], [-1.75, 10.32, 23.26], [-0.13, 10.5, 23.17], [0.2, 7.16, 23.56], [-1.84, 7.35, 23.79], [0.39, 11.93, 6.84], [-2.57, 5.61, 6.89], [2.31, 8.91, 7.4], [0.69, 9.04, 7.19], [-1.78, 3.86, 7.63], [-0.02, 4.11, 7.69], [-0.0, 0.76, 7.74], [2.89, 7.42, 7.94], [0.36, 10.65, 9.46], [-2.49, 4.06, 9.64], [2.41, 7.23, 9.67], [0.7, 7.06, 9.75], [-1.78, 5.84, 10.28], [-0.05, 5.63, 10.38], [-0.0, 2.42, 10.44], [2.87, 8.66, 10.57], [0.38, 11.89, 12.07], [-2.49, 5.65, 12.2], [2.42, 8.86, 12.27], [0.69, 9.05, 12.38], [-1.79, 3.84, 12.9], [-0.06, 4.03, 13.01], [-0.0, 0.79, 13.08], [2.87, 7.45, 13.21], [0.38, 10.67, 14.7], [-2.49, 4.01, 14.83], [2.42, 7.25, 14.9], [0.69, 7.06, 15.01], [-1.79, 5.83, 15.53], [-0.06, 5.64, 15.64], [-0.0, 2.43, 15.71], [2.87, 8.67, 15.84], [0.38, 11.89, 17.33], [-2.49, 5.65, 17.46], [2.42, 8.86, 17.53], [0.69, 9.05, 17.64], [-1.79, 3.84, 18.16], [-0.06, 4.03, 18.27], [-0.0, 0.79, 18.34], [2.87, 7.45, 18.48], [0.38, 10.65, 19.97], [-2.47, 3.99, 20.11], [2.45, 7.28, 20.18], [0.7, 7.08, 20.28], [-1.8, 5.81, 20.78], [-0.07, 5.63, 20.84], [0.09, 2.45, 21.1], [2.91, 8.67, 21.17], [0.45, 11.96, 22.54], [-2.4, 5.64, 22.81], [2.5, 8.82, 22.91], [0.76, 9.1, 23.01], [-1.72, 3.78, 23.59], [-0.03, 4.13, 23.53], [-0.15, 0.72, 23.69], [2.67, 7.32, 23.78], [-2.11, 4.41, 41.44], [0.89, 9.81, 40.99], [0.13, 0.09, 41.11], [-0.48, 3.16, 40.63], [2.51, 8.56, 39.97], [0.42, 10.19, 38.86], [-4.11, 5.96, 38.26], [0.24, 2.58, 38.01], [2.05, 8.95, 37.83], [-2.45, 4.71, 37.2], [-4.49, 6.23, 36.03], [0.89, 1.92, 35.34], [2.76, 8.35, 35.16], [-2.84, 5.1, 34.96], [0.06, 10.47, 34.27], [0.52, 2.33, 33.02], [3.41, 7.7, 32.34], [-2.18, 4.45, 32.15], [-0.31, 10.88, 31.95], [0.1, 0.13, 31.27], [2.98, 8.11, 30.06], [-1.53, 3.97, 29.35], [0.39, 10.21, 29.1], [-0.41, 0.48, 28.94], [0.19, 2.67, 28.43], [-1.79, 4.42, 27.02], [1.22, 9.55, 26.48], [-2.13, 9.57, 26.29], [-0.22, 2.93, 26.25], [2.96, 8.18, 26.85], [0.38, 7.63, 41.44], [-1.6, 6.59, 40.99], [2.62, 3.31, 41.11], [2.0, 6.38, 40.63], [0.02, 5.34, 39.97], [-2.07, 6.97, 38.86], [-1.62, 9.18, 38.26], [2.73, 5.8, 38.01], [-0.44, 5.72, 37.83], [0.04, 7.93, 37.2], [-2.01, 9.45, 36.03], [3.38, 5.15, 35.34], [0.27, 5.13, 35.16], [-0.35, 8.33, 34.96], [-2.42, 7.25, 34.27], [3.0, 5.56, 33.02], [0.93, 4.47, 32.34], [0.31, 7.67, 32.15], [-2.8, 7.65, 31.95], [2.59, 3.35, 31.27], [0.51, 4.94, 30.05], [0.95, 7.12, 29.29], [-2.19, 7.0, 29.1], [2.21, 3.63, 29.03], [2.6, 5.81, 28.37], [0.45, 7.31, 26.77], [-1.64, 6.61, 26.18], [-4.59, 6.09, 25.96], [2.33, 6.12, 26.05], [0.32, 4.95, 24.98]], "largest_force_eV_per_A": 0.072}, "notes_on_the_results": {"warnings": ["In the slab of Sm₂O₂Se, the elements' potentials have shifted from the bulk's by amounts that differ by 0.42 eV, and their mean places its edges.", "The joined cell has rearranged, moving an atom of O in Sm₂O₂Se by 1.7 Å, and another search could end elsewhere."]}, "run_times": ["structure search with the learned potential PET-MAD and D3 (172 atoms): 316 s on 16 vCPUs (AMD EPYC).", "r²SCAN+rVV10 potentials and edges of a bulk crystal in our DFT code, 2 runs (5 to 16 atoms): 6 to 9 s each on 16 vCPUs (AMD EPYC, Intel Xeon).", "HSE06 band edges of a bulk crystal in our DFT code (16 atoms): 16 s on 16 vCPUs (AMD EPYC).", "HSE06 band edges of a bulk crystal in our DFT code (5 atoms): 87 s on 16 vCPUs (Intel Xeon).", "r²SCAN+rVV10 relaxation of a slab in our DFT code, 3 runs (60 to 172 atoms): 58 to 967 s each on 16 vCPUs (Intel Xeon).", "r²SCAN+rVV10 single point of a slab in our DFT code, 3 runs (60 to 172 atoms): 93 to 314 s each on 16 vCPUs (Intel Xeon)."]}